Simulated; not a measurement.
{"reaction": "Rh(hfac)(CO)2 + HCOOH → Rh(HCOO)(CO)2 + Hhfac", "what": "Protolysis in the gas: the HCOO of HCOOH takes the place of hfac on Rh, and that leaves with its H.", "abbreviations": {"Hhfac": "hexafluoroacetylacetone (enol), C5H2O2F6", "hfac": "hexafluoroacetylacetonate, C5HO2F6", "HCOO": "formate"}, "about": "One reaction of two uncharged molecules in the gas. The first is a precursor for atomic layer or chemical vapour deposition, a fragment of one or the product of its earlier exchanges, and the other a co-reactant, etchant, by-product or radical that it may meet. Such reactions run where doses overlap, and are only analogues of those on a surface. The reaction was listed by rule, so the same pair may react faster in another way, and its molecules may never have been made. Each is taken as a monomer, though some, such as BH3 and many of Al's, dimerise. Formulas show which atoms are joined, and no multiple bonds.", "method": {"program": "PySCF 2.15.1, in Gaussian basis sets with density fitting. Elements beyond Kr have scalar-relativistic core potentials, and lighter ones no relativity.", "search": "The learned potential OrbMol-v2 searched each molecule's shapes, conformers and spins. It sought the path from random guesses with the bonds half made, and by drawing the free molecules together, and followed each saddle down on both sides. Isomers of one complex are taken to interconvert freely.", "structures": "The lowest few forms of each molecule and the lowest path's saddles were relaxed in ωB97X-D3(BJ), in def2-TZVP with def2-SVP on C and H. So were that path's intermediates, and the reactants' complex and the deepest one where the potential binds them by over 34 kJ/mol, in one whole spin. That functional also gave the harmonic vibrations (by finite differences), the dipoles, the Mayer bond orders and the Hirshfeld charges, whose free atoms are spherical, spin-restricted Hartree–Fock ones.", "energies": "Single points on those structures in def2-TZVPD, with no counterpoise correction. ωB97M-V is the main method, and each molecule has the spin that is lowest in it. Open shells are unrestricted, and so is a singlet saddle, pair's complex or molecule with a partly filled d shell, where ωB97X-D3(BJ) finds that lower. Those states were tested for stability only in that functional, from which the others start. The d⁰ molecules of Cr, Ru and Os were tested too, unless a doubt says otherwise, but are taken as open shells only where all four functionals prefer that by 8 kJ/mol or more, since exact exchange favours it. Other singlet molecules are restricted and untested. r²SCAN has no exact exchange, and usually puts barriers too low. Spin–orbit coupling is left out, but for the levels of free O, OH and halogen atoms, which are from separate first-order PBE0 runs in our DFT code.", "thermal_terms": "Ideal gases at 1 bar, of rigid rotors with unscaled harmonic vibrations, each in one conformer. The entropy of modes under about 100 cm⁻¹ is damped by Grimme's formula. All the methods share these terms.", "rates": "Transition-state theory from the free reactants over each saddle, with Eckart's tunnelling. That is in series with their meeting, as hard spheres 5 Å across, and with the products' parting, by detailed balance with such a meeting (or for a single product, with its falling apart at kT/h). They're forward rates, in the limit of high pressure, with any complex in a steady state. An error of 10 kJ/mol changes one eightfold at 300 °C. The shared entropies' error can be tenfold too, and isn't in the spread."}, "known_errors": ["Against measurements on small molecules, ωB97M-V missed three of our five marks. Its reaction enthalpies are off by 7 kJ/mol on average (8%) in 27 cases with no transition metal, which passed, and by 20 (24%) in 14 with one, which missed. Its 16 rates of abstraction are off threefold on average, which passed. Its 12 other rates are off twentyfold, and their changes between like cases by 106%, which missed. The worst are its only two of transition metals: Ti(NMe2)4 with NH3 is ten million times too slow, for no known reason, and Fe(CO)4 with H2, which changes spin, 20,000 times too fast. Its 20 activation energies are off by 7 kJ/mol (42%), which missed. In that order CCSD(T), which lacks that Ti case, is off by 6%, 16%, elevenfold, eightfold and 21%. Four more cases have no calculated rate. Nearly all the rates are of silanes and germanes, and none is of Mo, W, Ru, Rh or Ir, nor of an exchange between centres, a silylation, an addition to an oxo or a transfer of O.", "In 47 random cases with a rate, most of them small, a separate search from other random starts gave one over ten times higher in 1 (2%), by 300,000 times, and over ten times lower in 2.", "DFT refines only the potential's lowest saddle for a stage, unless that fails. "], "molecules": {"Rh(hfac)(CO)2": {"spin": "singlet", "reacting_bonds": ["Rh–O 2.05 Å, order 0.37; summed over that group's 2 donor atoms, 0.74"], "charges_e": ["Rh +0.25"], "dipole_D": 1.22, "symmetry_number": 2}, "HCOOH": {"spin": "singlet", "reacting_bonds": ["H–O 0.97 Å, order 0.95"], "dipole_D": 1.52, "symmetry_number": 1}, "Rh(HCOO)(CO)2": {"spin": "singlet", "reacting_bonds": ["Rh–O 2.11 Å, order 0.42; summed over that group's 2 donor atoms, 0.84"], "charges_e": ["Rh +0.28"], "dipole_D": 0.24, "symmetry_number": 2}, "Hhfac": {"spin": "singlet", "reacting_bonds": ["H–O 0.99 Å, order 0.88"], "dipole_D": 0.63, "symmetry_number": 1}}, "reaction_enthalpy_at_298_K_kJ_mol": {"ωB97M-V": 52.3, "PW6B95-D3(BJ)": 52.4, "PBE0-D3(BJ)": 52.0, "r²SCAN-D4": 50.7, "range": "1.7 kJ/mol, 3% of their mean size", "signs": "agree"}, "of_which_zero_point_kJ_mol": 0.9, "reaction_entropy_at_298_K_J_mol_K": 16.8, "ωB97M-V_reaction_free_energy_at_1_bar_kJ_mol": {"100 °C": 45.5, "200 °C": 43.2, "300 °C": 40.7, "400 °C": 38.2}, "paths": [{"whole_spin": "singlet", "tries": 240, "path": "The lowest found. A lower one may exist.", "stages": [{"saddle_between": "the reactants' complex and the products' complex, by descents in DFT", "imaginary_mode_cm-1": "296i", "enthalpy_over_the_free_reactants_at_298_K_kJ_mol": {"ωB97M-V": 16.5, "PW6B95-D3(BJ)": 21.2, "PBE0-D3(BJ)": 14.0, "r²SCAN-D4": 9.9, "range": "11.3 kJ/mol, 73% of their mean size", "signs": "agree"}, "of_which_zero_point_kJ_mol": -8.3, "entropy_at_298_K_J_mol_K": -151.4, "parting": ["Rh–O 2.08 Å, order 0.14", "H–O 1.29 Å, order 0.36"], "forming": ["Rh–O 2.06 Å, order 0.30", "H–O 1.13 Å, order 0.66"], "charge_on_the_first_reactants_atoms_e": 0.1, "structure_Å": "Rh 0.00 0.00 0.00; C 1.24 -0.46 -1.30; O 2.01 -0.76 -2.09; C -0.68 1.28 -1.16; O -1.03 2.04 -1.93; O 0.64 -1.39 1.41; C 0.96 -2.40 2.05; C 0.48 -2.73 3.34; H 0.87 -3.61 3.84; C -0.48 -1.97 4.00; O -1.12 -0.93 3.63; C -0.91 -2.41 5.42; F -2.23 -2.67 5.43; F -0.67 -1.42 6.29; F -0.26 -3.50 5.84; C 1.94 -3.37 1.36; F 1.25 -4.18 0.53; F 2.61 -4.14 2.23; F 2.83 -2.69 0.62; O -2.51 1.99 0.73; C -2.24 1.24 1.63; H -2.79 1.23 2.60; O -1.27 0.34 1.59; H -1.09 -0.41 2.63"}]}], "rates": {"°C": [100, 200, 300, 400], "log10_rate_constant_cm3_per_molecule_and_s": {"ωB97M-V": [-16.8, -16.1, -15.7, -15.4], "PW6B95-D3(BJ)": [-17.4, -16.7, -16.1, -15.8], "PBE0-D3(BJ)": [-16.5, -15.9, -15.5, -15.2], "r²SCAN-D4": [-16.1, -15.4, -15.1, -14.9], "range": [1.3, 1.3, 1.0, 0.9]}, "ωB97M-V_log10_chance_per_collision": [-7.3, -6.7, -6.4, -6.1], "ωB97M-V_limited_at_300_°C_by": "a saddle", "ωB97M-V_tunnelling_factor_at_the_highest_saddle": [1.0, 1.0, 1.0, 1.0]}, "doubts": ["Some of these results are doubtful; see the notes after them."], "notes_on_the_results": {"doubts": ["On the potential the singlet saddle's descent towards the reactants stops in a strained form, about 22 kJ/mol over them. The way between the two wasn't sought, so the barrier may be higher."]}, "run_times": ["search over shapes, conformers and spins, with the learned potential OrbMol-v2, 4 runs (5 to 19 atoms): 21 to 76 s each on 4 vCPUs (AMD EPYC).", "ωB97X-D3(BJ) relaxations and vibrations, and single points in four functionals, in PySCF (19 atoms): 2,607 s on 32 vCPUs (Intel Xeon).", "ωB97X-D3(BJ) relaxations and vibrations, and single points in four functionals, in PySCF (5 atoms): 63 s on 4 vCPUs (AMD EPYC).", "ωB97X-D3(BJ) relaxations and vibrations, and single points in four functionals, in PySCF (9 atoms): 421 s on 8 vCPUs (AMD EPYC).", "ωB97X-D3(BJ) relaxations and vibrations, and single points in four functionals, in PySCF (15 atoms): 933 s on 16 vCPUs (Intel Xeon).", "search for a reaction's path, with the learned potential OrbMol-v2, 3 runs (24 atoms): 946 to 1,171 s each on 16 vCPUs (AMD EPYC, Intel Xeon).", "ωB97X-D3(BJ) saddle search and vibrations, and single points in four functionals, in PySCF (24 atoms): 16,807 s on 32 vCPUs (AMD EPYC)."]}